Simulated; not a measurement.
{"material": "Cmcm ScGe₂(021) on Pnma ThSe₂(001)", "family": "metals on semiconductors and insulators", "design": {"substrate": "ThSe2", "film": "ScGe2", "fit": 1}, "method": "One abrupt interface between two stoichiometric slabs in vacuum, at 0 K, with the film strained to the substrate. Indices are on the axes of each space group's standard setting. Each crystal was relaxed beforehand in r²SCAN+rVV10 in VASP. The learned potential PET-MAD ranked its faces and endings, and with D3 chose the arrangement, and but for magnetic metals and some other magnets set the film's thinning and inner displacements and each slab's far face, which DFT holds as they are. r²SCAN+rVV10 in our DFT code (PAW, 480 eV, dipole correction) relaxed up to 6 Å on each side of the interface, and the same atoms of each slab alone, for up to three pairs of endings. The values are those of the pair with the highest work of separation less the cost of its two cuts, which is the potential's less what the bare slabs gain in DFT. Band edges are those of the unstrained bulk crystals in HSE06, plus any spin–orbit shift from r²SCAN in VASP, lined up by the atoms' potentials in each slab's middle, and followed to the interface along any field there.", "check_against_measurements": {"summary": "The barriers were compared with published measurements on 249 pairs, whatever face was measured and with a pair's two barriers related by its measured gap, and were 0.45 eV off for electrons and 0.53 for holes (root mean square), with the largest misses on wide gaps. Their differences between two substrates under one metal beat predicting none, though for electrons only narrowly without the gaps of over 5 eV, but those between two metals on one substrate didn't: they were 0.44 eV off against 0.38, though 70% of those measured at 0.2 eV or more had the right sign. The works were compared with those of 62 pairs, mostly from liquid drops on ceramics or glass and then raised by 28% (the median by which the solid metals' calculated surface energies exceed their liquids' measured surface tensions), and were 0.76 J/m² too high on average, most of all on nitrides, SiC and diamond, and their differences were worse than predicting none (1.04 against 0.54 J/m²). The dipole is unchecked. Where two metals' barriers were calculated to differ by 0.65 eV or more, the measured difference was typically a third of that, so a ranking of metals is the calculation's, and may not hold in real contacts. The 25 electron barriers that were calculated at 0.6 eV or less, with 1.5 eV or more for holes, were 0.5 eV too low on average. About a fifth of the library was added after this comparison: most of its magnets, ordered alloys and semimetals, every crystal of over 24 atoms, and those with Pr, Nd or a noble gas. Eleven electron barriers with those metals, seven of them Cr's, were then 0.77 eV off, or 0.43 without Cr on BN, which was 2.2 eV too low. Three more were stopped unfinished.", "properties": {"electron barrier": {"bar": "missed, with an error in a change of substrate of 0.63 eV, against a bar of 0.40 and 1.31 for predicting no change", "least_change_taken_as_resolved": "0.65 eV"}, "hole barrier": {"bar": "missed, with an error in a change of substrate of 0.80 eV, against a bar of 0.40 and 1.71 for predicting no change", "least_change_taken_as_resolved": "0.8 eV"}}, "failed": {"a barrier's change between two metals on one substrate": "an error of 0.44 eV, against a bar of 0.40 and 0.38 for predicting no change", "work of separation": "an error in a change of 1.04 J/m², against a bar of 0.45 and 0.54 for predicting no change"}}, "known_limit": "Against measurements of liquid metals on crystals with a gap, this method's works of separation did worse than predicting no change. They are those of ideal, clean faces, and can be many times the measured ones, above all on diamond, SiC and nitrides.", "warnings": ["Nothing tests how far the two crystals would react in time, or whether this interface could be grown. Other faces, endings or oxygen contents can give very different values."], "substrate": {"formula": "ThSe2", "space_group": "Pnma", "lattice_lengths_A": [7.611, 4.432, 9.085], "face": "(001)", "cells_in_the_ending": 1, "outer_planes_before_relaxing": "Se, Th at 0.4 Å, Se at 0.9 Å, Se at 2.1 Å", "on_the_relaxed_bare_face": "each element's outermost atom lies at a depth of 0.0 Å for Se and 0.9 Å for Th", "hse06_gap_eV": 1.05, "r2scan_rvv10_gap_without_spin_orbit_coupling_eV": 0.93, "spin_orbit_coupling_included": true, "bare_ionisation_energy_eV": 4.98, "bare_electron_affinity_eV": 3.93}, "film": {"formula": "ScGe2", "space_group": "Cmcm", "lattice_lengths_A": [3.868, 14.955, 3.777], "face": "(021)", "cells_in_the_ending": 1, "outer_planes_before_relaxing": "Ge, Ge at 0.4 Å, Sc at 1.1 Å, Sc at 1.4 Å", "on_the_relaxed_bare_face": "each element's outermost atom lies at a depth of 0.0 Å for Ge and 1.1 Å for Sc", "note": "The lattice lengths are the unstrained crystal's, and the bare levels the strained film's.", "bare_work_function_eV": 4.6}, "fit": "3 cells of ScGe₂(021) on 3 of ThSe₂(001), with [11-2] along [1-10], in 101.2 Å² and 162 atoms; the film is strained by +4.6% and −0.4% in the plane and −0.7% along its normal", "values": {"electron_barrier_eV": 0.32, "hole_barrier_eV": 0.73, "work_of_separation_J_per_m2": 1.05, "shortest_distance_across_A": 2.54, "interface_dipole_eV": 0.35}, "standard_errors": {}, "definitions": {"electron_barrier_eV": "The substrate's conduction edge less the Fermi level.", "hole_barrier_eV": "The Fermi level less the substrate's valence edge.", "work_of_separation_J_per_m2": "The energy to part the interface into two relaxed slabs, with the film still strained.", "shortest_distance_across_A": "The shortest distance between an atom of the substrate and one of the film.", "interface_dipole_eV": "How far joining raises the film's levels against the substrate's, from where a common vacuum level puts them."}, "search": ["the learned potential PET-MAD, with D3's dispersion, relaxed 32 placings, and has a work of separation of 1.31 J/m² for this one", "ThSe₂ ends, before relaxing and in one cell of its face, in Se, Th at 0.4 Å, Se at 0.9 Å, Se at 2.1 Å", "ScGe₂ ends, before relaxing and in one cell of its face, in Ge, Ge at 0.4 Å, Sc at 1.1 Å, Sc at 1.4 Å"], "other_endings": [], "bonding": "shortest distance across 2.54 Å (Ge–Se, the film's atom first); contacts within 1.17 times their covalent radii and 0.7 Å of both atoms' shortest: Ge–Se 2.0 per nm² at 2.54–2.58 Å, Sc–Se 4.0 per nm² at 2.75–3.06 Å, Ge–Th 6.9 per nm² at 3.04–3.69 Å, Sc–Th 1.0 per nm² at 3.59 Å", "structure": {"cell_A": [[4.432, 7.611, 0.0], [-8.865, 7.611, 0.0], [0.0, 0.0, 50.4]], "symbols": "Se Th Se Se Th Se Se Th Se Se Th Se Se Th Se Se Th Se Se Th Se Se Th Se Se Th Se Se Th Se Se Th Se Se Th Se Se Th Se Se Th Se Se Th Se Se Th Se Se Th Se Se Th Se Se Th Se Se Th Se Se Th Se Se Th Se Se Th Se Se Th Se Se Th Se Se Th Se Se Th Se Se Th Se Se Th Se Se Th Se Ge Ge Sc Sc Ge Ge Ge Ge Sc Sc Ge Ge Ge Ge Sc Sc Ge Ge Ge Ge Sc Sc Ge Ge Ge Ge Sc Sc Ge Ge Ge Ge Sc Sc Ge Ge Ge Ge Sc Sc Ge Ge Ge Ge Sc Sc Ge Ge Ge Ge Sc Sc Ge Ge Ge Ge Sc Sc Ge Ge Ge Ge Sc Sc Ge Ge Ge Ge Sc Sc Ge Ge", "substrate_atoms": 90, "positions_from_the_learned_potential_A": [[-1.11, 11.05, 7.39], [-3.32, 9.58, 8.44], [-3.32, 14.11, 8.41], [-1.11, 8.62, 10.03], [-5.53, 5.76, 10.27], [-3.32, 11.27, 10.8], [-7.76, 7.39, 12.36], [-1.11, 9.53, 12.75], [-5.54, 4.87, 13.22], [-3.32, 10.35, 14.49], [-3.32, 13.31, 14.96], [-1.11, 7.83, 15.35], [-1.11, 11.63, 16.91], [-3.32, 9.5, 17.3], [-3.32, 14.15, 17.76], [-1.11, 8.68, 19.04], [-5.54, 5.72, 19.5], [-3.32, 11.2, 19.89], [-7.76, 7.39, 21.45], [-1.11, 9.53, 21.84], [-5.54, 4.87, 22.3], [-3.32, 10.35, 23.58], [-3.32, 13.31, 24.04], [-1.07, 7.83, 24.49], [-1.01, 11.7, 25.96], [-3.26, 9.56, 26.44], [-3.38, 14.16, 26.84], [-0.91, 8.89, 28.22], [-5.55, 5.81, 28.58], [-3.08, 11.28, 28.86], [-5.54, 11.05, 7.39], [1.11, 1.97, 8.44], [1.11, 6.5, 8.41], [-5.54, 8.62, 10.03], [3.33, 5.76, 10.27], [1.11, 3.66, 10.8], [1.11, 7.39, 12.36], [-5.54, 9.53, 12.75], [-5.54, 12.48, 13.22], [1.11, 2.74, 14.49], [1.11, 5.69, 14.96], [-5.54, 7.83, 15.35], [-5.54, 11.63, 16.91], [-7.76, 9.5, 17.3], [1.11, 6.54, 17.76], [-5.54, 8.68, 19.04], [3.32, 5.72, 19.5], [1.11, 3.59, 19.89], [1.11, 7.39, 21.45], [-5.54, 9.53, 21.84], [-5.54, 12.48, 22.3], [1.11, 2.74, 23.58], [1.11, 5.69, 24.04], [-5.59, 7.83, 24.41], [-5.56, 11.51, 25.95], [-7.79, 9.45, 26.44], [1.3, 6.55, 26.76], [-5.63, 8.79, 28.33], [-5.52, 13.0, 28.55], [0.71, 3.72, 28.85], [-1.11, 3.44, 7.39], [1.11, 9.58, 8.44], [-3.32, 6.5, 8.41], [-1.11, 1.01, 10.03], [-1.1, 5.76, 10.27], [-3.32, 3.66, 10.8], [-3.33, 7.39, 12.36], [-1.11, 1.92, 12.75], [-1.11, 4.87, 13.22], [1.11, 10.35, 14.49], [-3.32, 5.69, 14.96], [3.32, 7.83, 15.35], [-1.11, 4.02, 16.91], [1.11, 9.5, 17.3], [-3.32, 6.54, 17.76], [-1.11, 1.07, 19.04], [-1.11, 5.72, 19.5], [-3.32, 3.59, 19.89], [-3.32, 7.39, 21.45], [-1.11, 1.92, 21.84], [-1.11, 4.87, 22.3], [1.11, 10.35, 23.58], [-3.32, 5.69, 24.04], [3.34, 7.87, 24.44], [-1.18, 4.04, 25.94], [1.17, 9.47, 26.35], [-3.42, 6.72, 26.79], [3.25, 8.54, 28.48], [-1.07, 6.02, 28.28], [-3.18, 4.1, 29.16], [-3.63, 4.54, 43.01], [-1.92, 9.31, 42.36], [-3.88, 7.15, 41.87], [-1.94, 12.08, 41.68], [-4.03, 9.87, 41.02], [-3.58, 4.62, 40.57], [-0.76, 10.51, 39.66], [-3.14, 7.97, 39.18], [-5.11, 5.83, 38.54], [-3.23, 10.7, 38.24], [-2.25, 6.04, 37.57], [-0.23, 11.05, 37.18], [-1.86, 9.31, 36.27], [-4.28, 6.7, 35.88], [-1.76, 12.21, 35.18], [-1.4, 6.89, 34.87], [-3.36, 4.78, 34.31], [-1.48, 9.77, 33.82], [-3.13, 8.01, 32.98], [-5.65, 5.49, 32.19], [-3.1, 10.8, 31.58], [-2.71, 5.57, 31.66], [-0.2, 11.03, 31.13], [-2.88, 8.05, 30.51], [-6.59, 7.08, 43.01], [-4.88, 11.85, 42.36], [-6.84, 9.69, 41.87], [3.97, 7.01, 41.68], [1.88, 4.8, 41.02], [-6.53, 7.16, 40.57], [-3.72, 13.05, 39.66], [-6.09, 10.5, 39.18], [-8.06, 8.37, 38.54], [2.68, 5.63, 38.24], [-5.21, 8.58, 37.57], [-3.18, 13.58, 37.18], [-4.82, 11.85, 36.27], [-7.24, 9.24, 35.88], [4.1, 7.12, 35.16], [-4.36, 9.43, 34.96], [-6.34, 7.32, 34.23], [-4.22, 12.23, 33.89], [-5.98, 10.57, 33.06], [-8.39, 8.01, 32.44], [3.07, 5.76, 32.08], [-5.59, 8.26, 31.46], [-3.28, 13.86, 30.79], [-5.76, 10.84, 30.69], [-0.68, 2.01, 43.01], [1.03, 6.78, 42.36], [-0.93, 4.61, 41.87], [1.01, 9.55, 41.68], [-1.07, 7.33, 41.02], [-0.62, 2.08, 40.57], [2.19, 7.98, 39.66], [-0.18, 5.43, 39.18], [-2.15, 3.3, 38.54], [-0.27, 8.16, 38.24], [0.7, 3.51, 37.57], [2.73, 8.51, 37.18], [1.09, 6.77, 36.27], [-1.33, 4.17, 35.88], [1.11, 9.64, 35.17], [1.48, 4.4, 34.92], [-0.41, 2.25, 34.26], [1.51, 7.22, 33.85], [0.04, 5.63, 32.56], [-2.51, 2.92, 32.5], [-0.32, 8.37, 31.79], [0.38, 3.1, 31.52], [2.72, 8.55, 30.99], [1.15, 6.58, 30.4]], "relaxed_positions_A": [[-1.11, 11.05, 7.39], [-3.32, 9.58, 8.44], [-3.32, 14.11, 8.41], [-1.11, 8.62, 10.03], [-5.53, 5.76, 10.27], [-3.32, 11.27, 10.8], [-7.76, 7.39, 12.36], [-1.11, 9.53, 12.75], [-5.54, 4.87, 13.22], [-3.32, 10.35, 14.49], [-3.32, 13.31, 14.96], [-1.11, 7.83, 15.35], [-1.11, 11.63, 16.91], [-3.32, 9.5, 17.3], [-3.32, 14.15, 17.76], [-1.11, 8.68, 19.04], [-5.54, 5.72, 19.5], [-3.32, 11.2, 19.89], [-7.76, 7.39, 21.45], [-1.11, 9.53, 21.84], [-5.54, 4.87, 22.3], [-3.32, 10.35, 23.58], [-3.32, 13.31, 24.04], [-1.07, 7.83, 24.45], [-1.02, 11.68, 25.96], [-3.29, 9.54, 26.46], [-3.4, 14.18, 26.82], [-0.94, 8.88, 28.19], [-5.58, 5.8, 28.52], [-3.13, 11.28, 28.87], [-5.54, 11.05, 7.39], [1.11, 1.97, 8.44], [1.11, 6.5, 8.41], [-5.54, 8.62, 10.03], [3.33, 5.76, 10.27], [1.11, 3.66, 10.8], [1.11, 7.39, 12.36], [-5.54, 9.53, 12.75], [-5.54, 12.48, 13.22], [1.11, 2.74, 14.49], [1.11, 5.69, 14.96], [-5.54, 7.83, 15.35], [-5.54, 11.63, 16.91], [-7.76, 9.5, 17.3], [1.11, 6.54, 17.76], [-5.54, 8.68, 19.04], [3.32, 5.72, 19.5], [1.11, 3.59, 19.89], [1.11, 7.39, 21.45], [-5.54, 9.53, 21.84], [-5.54, 12.48, 22.3], [1.11, 2.74, 23.58], [1.11, 5.69, 24.04], [-5.58, 7.82, 24.43], [-5.57, 11.5, 25.97], [-7.81, 9.47, 26.48], [1.24, 6.54, 26.76], [-5.65, 8.75, 28.36], [-5.53, 13.07, 28.54], [0.73, 3.7, 28.87], [-1.11, 3.44, 7.39], [1.11, 9.58, 8.44], [-3.32, 6.5, 8.41], [-1.11, 1.01, 10.03], [-1.1, 5.76, 10.27], [-3.32, 3.66, 10.8], [-3.33, 7.39, 12.36], [-1.11, 1.92, 12.75], [-1.11, 4.87, 13.22], [1.11, 10.35, 14.49], [-3.32, 5.69, 14.96], [3.32, 7.83, 15.35], [-1.11, 4.02, 16.91], [1.11, 9.5, 17.3], [-3.32, 6.54, 17.76], [-1.11, 1.07, 19.04], [-1.11, 5.72, 19.5], [-3.32, 3.59, 19.89], [-3.32, 7.39, 21.45], [-1.11, 1.92, 21.84], [-1.11, 4.87, 22.3], [1.11, 10.35, 23.58], [-3.32, 5.69, 24.04], [3.33, 7.87, 24.45], [-1.21, 4.04, 25.98], [1.14, 9.43, 26.33], [-3.39, 6.69, 26.81], [3.21, 8.56, 28.48], [-1.07, 5.98, 28.34], [-3.21, 4.13, 29.24], [-3.59, 4.56, 43.03], [-1.88, 9.33, 42.38], [-3.84, 7.17, 41.89], [-1.9, 12.1, 41.7], [-3.98, 9.89, 41.04], [-3.53, 4.64, 40.59], [-0.72, 10.53, 39.68], [-3.1, 7.99, 39.2], [-5.06, 5.85, 38.56], [-3.19, 10.72, 38.26], [-2.21, 6.07, 37.59], [-0.18, 11.07, 37.2], [-1.82, 9.33, 36.29], [-4.24, 6.72, 35.9], [-1.74, 12.21, 35.18], [-1.37, 6.89, 34.89], [-3.34, 4.78, 34.37], [-1.47, 9.74, 33.86], [-3.13, 8.03, 33.01], [-5.63, 5.53, 32.2], [-3.07, 10.83, 31.67], [-2.72, 5.6, 31.68], [-0.21, 11.04, 31.22], [-2.84, 8.09, 30.55], [-6.54, 7.1, 43.03], [-4.83, 11.87, 42.38], [-6.79, 9.71, 41.89], [4.01, 7.03, 41.7], [1.93, 4.82, 41.04], [-6.49, 7.18, 40.59], [-3.67, 13.07, 39.68], [-6.05, 10.52, 39.2], [-8.02, 8.39, 38.56], [2.72, 5.65, 38.26], [-5.16, 8.6, 37.59], [-3.14, 13.61, 37.2], [-4.78, 11.87, 36.29], [-7.19, 9.26, 35.9], [4.11, 7.12, 35.15], [-4.37, 9.43, 34.96], [-6.33, 7.32, 34.25], [-4.21, 12.24, 33.92], [-5.93, 10.6, 33.03], [-8.36, 8.05, 32.42], [3.11, 5.78, 32.11], [-5.57, 8.29, 31.38], [-3.28, 13.86, 30.79], [-5.69, 10.92, 30.68], [-0.63, 2.03, 43.03], [1.08, 6.8, 42.38], [-0.88, 4.63, 41.89], [1.06, 9.57, 41.7], [-1.03, 7.35, 41.04], [-0.58, 2.1, 40.59], [2.24, 8.0, 39.68], [-0.14, 5.45, 39.2], [-2.11, 3.32, 38.56], [-0.23, 8.18, 38.26], [0.75, 3.53, 37.59], [2.77, 8.53, 37.2], [1.13, 6.79, 36.29], [-1.28, 4.19, 35.9], [1.15, 9.64, 35.17], [1.52, 4.4, 34.93], [-0.39, 2.25, 34.29], [1.53, 7.23, 33.88], [0.06, 5.61, 32.6], [-2.46, 2.97, 32.53], [-0.29, 8.36, 31.87], [0.43, 3.14, 31.55], [2.7, 8.56, 31.01], [1.15, 6.56, 30.43]], "largest_force_eV_per_A": 0.022}, "run_times": ["structure search with the learned potential PET-MAD and D3 (162 atoms): 358 s on 16 vCPUs (AMD EPYC).", "r²SCAN+rVV10 potentials and edges of a bulk crystal in our DFT code (12 atoms): 7 s on 16 vCPUs (AMD EPYC).", "HSE06 band edges of a bulk crystal in our DFT code (12 atoms): 12 s on 16 vCPUs (AMD EPYC).", "r²SCAN+rVV10 relaxation of a slab in our DFT code, 3 runs (72 to 162 atoms): 134 to 833 s each on 16 vCPUs (Intel Xeon).", "r²SCAN+rVV10 single point of a slab in our DFT code (162 atoms): 453 s on 60 vCPUs (Intel Xeon).", "r²SCAN+rVV10 single point of a slab in our DFT code, 2 runs (72 to 90 atoms): 93 to 313 s each on 16 vCPUs (Intel Xeon)."]}